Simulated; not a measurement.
{"series": "The 180° wall on (010), with the tetragonal pattern kept and the polar layers in register, moving so that each oxygen stays within its own tetrahedron of cations, in ZrO₂, on its own relaxed lattice, with a defect at (0, 0, 0) and (−0.25, −0.25, 0.25) of the non-polar parent's cell, in a supercell of 264 sites", "what_changes": "the defect", "about": "These values are gathered from the members' own records, and the series may have further members that aren't given here. A pair of members is compared in the methods that have both. The methods disagree on it if two put it in opposite orders, each by more than any stated margin, and it's otherwise too close to tell if one is within that margin. Signs are counted likewise. A percentage is null where the mean size is within the margin. Agreement between methods doesn't show that they're right.", "quantities": [{"quantity": "the defect's binding energy to the wall, in eV", "methods_and_checks": ["Plane-wave PAW DFT at 0 K in the DFT code. The structures are r²SCAN+rVV10's, and the other methods are single points on those, scaled to their own lattices. No measured binding energy was found. In cells of 1.5 to 2.25 times the area, those of 54 cases in wurtzites changed on average by 7% of their mean size (one more took another form), three in PbTiO₃ by 27% and nine in HfO₂ by 23%."], "members": [{"member": "Al in place of Zr paired with a vacancy of O, with a charge of +1", "note": "At 3 of its places the flat wall was no minimum, and all or part of it moved with no barrier.", "r²SCAN+rVV10": 1.015, "r²SCAN": 0.996, "PBEsol": 0.96, "LDA": 0.991, "HSE06": 1.039}, {"member": "Y in place of Zr paired with a vacancy of O, with a charge of +1", "note": "At 3 of its places the flat wall was no minimum, and all or part of it moved with no barrier.", "r²SCAN+rVV10": 1.08, "r²SCAN": 0.99, "PBEsol": 1.006, "LDA": 1.088, "HSE06": 0.971}], "agreement": {"margin": 0.02, "all methods": {"on_each_member's_sign": {"agree": 2, "disagree": 0}, "on_each_pair's_order": {"agree": 0, "disagree": 1}}, "r²SCAN against r²SCAN+rVV10": {"on_each_member's_sign": {"agree": 2, "disagree": 0}, "on_each_pair's_order": {"agree": 0, "disagree": 0, "too_close_to_tell": 1}, "mean_difference": -0.0545, "mean_absolute_difference_as_percent_of_the_mean_size": 5.2, "mean_absolute_difference_in_changes_between_members_as_percent_of_their_mean_size": 109.2}, "PBEsol against r²SCAN+rVV10": {"on_each_member's_sign": {"agree": 2, "disagree": 0}, "on_each_pair's_order": {"agree": 1, "disagree": 0}, "mean_difference": -0.0645, "mean_absolute_difference_as_percent_of_the_mean_size": 6.2, "mean_absolute_difference_in_changes_between_members_as_percent_of_their_mean_size": 29.2}, "LDA against r²SCAN+rVV10": {"on_each_member's_sign": {"agree": 2, "disagree": 0}, "on_each_pair's_order": {"agree": 1, "disagree": 0}, "mean_difference": -0.008, "mean_absolute_difference_as_percent_of_the_mean_size": 1.5, "mean_absolute_difference_in_changes_between_members_as_percent_of_their_mean_size": 49.2}, "HSE06 against r²SCAN+rVV10": {"on_each_member's_sign": {"agree": 2, "disagree": 0}, "on_each_pair's_order": {"agree": 0, "disagree": 1}, "mean_difference": -0.0425, "mean_absolute_difference_as_percent_of_the_mean_size": 6.3, "mean_absolute_difference_in_changes_between_members_as_percent_of_their_mean_size": 204.6}}}, {"quantity": "the highest climb to pass the defect, in the harder direction, less the clean wall's barrier, in eV", "methods_and_checks": ["Plane-wave PAW DFT at 0 K in the DFT code. The structures are r²SCAN+rVV10's, and the other methods are single points on those, scaled to their own lattices. These barriers are for a periodic cell, and none has been checked against a measurement. In AlN eight defects' effects on one changed by 100% of their mean size, on average, in a cell of twice the area."], "members": [{"member": "Al in place of Zr paired with a vacancy of O, with a charge of +1", "note": "At 3 of its places the flat wall was no minimum, and all or part of it moved with no barrier. Switching carries one part of the defect along, and a wall that leaves it behind wasn't calculated. The LDA's value may leave out a well halfway through the step.", "r²SCAN+rVV10": 1.181, "r²SCAN": 1.146, "PBEsol": 1.061, "LDA": 1.1, "HSE06": 1.141}, {"member": "Y in place of Zr paired with a vacancy of O, with a charge of +1", "note": "At 3 of its places the flat wall was no minimum, and all or part of it moved with no barrier. The wall rested on only one side of the defect, so no band passes it, and the highest climb is only an estimate from the clean barrier. Switching carries one part of the defect along, and a wall that leaves it behind wasn't calculated. The LDA's value may leave out a well halfway through the step.", "r²SCAN+rVV10": 1.112, "r²SCAN": 1.033, "PBEsol": 1.039, "LDA": 1.102, "HSE06": 1.003}], "agreement": {"margin": 0.02, "all methods": {"on_each_member's_sign": {"agree": 2, "disagree": 0}, "on_each_pair's_order": {"agree": 0, "disagree": 0, "too_close_to_tell": 1}}, "r²SCAN against r²SCAN+rVV10": {"on_each_member's_sign": {"agree": 2, "disagree": 0}, "on_each_pair's_order": {"agree": 1, "disagree": 0}, "mean_difference": -0.057, "mean_absolute_difference_as_percent_of_the_mean_size": 5.0, "mean_absolute_difference_in_changes_between_members_as_percent_of_their_mean_size": 63.8}, "PBEsol against r²SCAN+rVV10": {"on_each_member's_sign": {"agree": 2, "disagree": 0}, "on_each_pair's_order": {"agree": 1, "disagree": 0}, "mean_difference": -0.0965, "mean_absolute_difference_as_percent_of_the_mean_size": 8.4, "mean_absolute_difference_in_changes_between_members_as_percent_of_their_mean_size": 68.1}, "LDA against r²SCAN+rVV10": {"on_each_member's_sign": {"agree": 2, "disagree": 0}, "on_each_pair's_order": {"agree": 0, "disagree": 0, "too_close_to_tell": 1}, "mean_difference": -0.0455, "mean_absolute_difference_as_percent_of_the_mean_size": 4.0, "mean_absolute_difference_in_changes_between_members_as_percent_of_their_mean_size": 102.9}, "HSE06 against r²SCAN+rVV10": {"on_each_member's_sign": {"agree": 2, "disagree": 0}, "on_each_pair's_order": {"agree": 1, "disagree": 0}, "mean_difference": -0.0745, "mean_absolute_difference_as_percent_of_the_mean_size": 6.5, "mean_absolute_difference_in_changes_between_members_as_percent_of_their_mean_size": 100.0}}}]}